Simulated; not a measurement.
{"formula": "Fr2MnTiS4", "space_group": "Fddd", "property": "magnetic ground state among collinear orders", "method": {"name": "r²SCAN+rVV10", "program": "dft", "known_error": "On insulators without a U in our tests, it told rightly whether a magnet has a net moment or is an antiferromagnet in 124 of 135, missed measured ordered moments by 0.4 μB on average, and gave an order to 9 of 22 that really have none."}, "notes": ["The moments are spins alone, and a site's is that within a sphere whose radius is about 0.4 of its atom's shortest bond.", "The values with spin–orbit coupling rest on a further run, with no atom moved and the spins started along c. All the others leave it out.", "Nearly all the compounds of Fr from which the hull is built are copies of like elements' compounds, so a missing competing phase is likelier than usual.", "Without a U, the gap in r²SCAN+rVV10 of a compound with moments on an open d shell can be several times too narrow."], "caution": "Some of these results are doubtful; see the notes after them.", "structure": {"origin_choice": 2, "cell": {"a": 5.89, "b": 14.013, "c": 24.794}, "sites": [["Fr", "16g", 0.125, 0.125, 0.3003], ["Mn", "8a", 0.125, 0.125, 0.125], ["Ti", "8b", 0.125, 0.125, 0.625], ["S", "32h", 0.1114, 0.2828, 0.8247]], "relaxed_in": "r²SCAN+rVV10", "starting_structure": "a guess, made by putting other elements into another crystal's structure, with its cell estimated from like compounds, by learned potentials and a fit to DFT's volumes"}, "values": {"magnetic_order": "antiferromagnetic", "kind_of_order_is_decided_in_this_method": true, "net_moment_μB_per_formula_unit": 0.0, "site_moments_μB": {"Mn": [4.0, -4.0], "Ti": [0.17, -0.17]}, "with_spin_orbit": {"sizes_of_spin_moments_μB": {"Mn": 4.0, "Ti": 0.17}}, "without_it_on_the_same_k_points": {"sizes_of_spin_moments_μB": {"Mn": 4.0, "Ti": 0.17}}, "list_of_orders": [{"order": "the ground state's order (spins opposed in none of the Mn–Mn pairs at 5.89 Å and all at 7.27 Å)", "energy_meV_per_magnetic_atom": -1.5}, {"order": "spins opposed in none of the Mn–Mn pairs at 5.89 Å and half at 7.27 Å", "energy_meV_per_magnetic_atom": -1.4}, {"order": "parallel spins", "energy_meV_per_magnetic_atom": 0}, {"order": "spins opposed in all of the Mn–Mn pairs at 5.89 Å and 1/4 at 7.27 Å", "energy_meV_per_magnetic_atom": 4.8}]}, "ground_state": {"method": "r²SCAN+rVV10", "program": "dft", "energy_above_hull_meV_per_atom": 1}, "notes_on_the_results": {"notes": ["By their coarse meshes of k-points, the list's energies can be several meV off.", "Spins are parallel out to 5.89 Å, and opposed in all of the Mn–Mn pairs at 7.27 Å and in none at 7.60 Å. The spins form alternating (001) layers, 6.2 Å apart.", "This is the lowest state found from five collinear starts. The list's distances and energies, per Mn, are from rougher runs with fewer k-points, on the structure relaxed from parallel spins. With the full k-points, and relaxed only where that promised a gain, this state lies 1.5 meV per Mn below parallel spins. Relaxing this order promised next to no gain, so its structure is the one to which the parallel start relaxed. The list leaves out further states, from +5.6 up."]}}